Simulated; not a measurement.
{"material": "P-3m1 SnSe₂(0001) on P2₁/c La₂SiO₅(010)", "family": "junctions of semiconductors and insulators", "design": {"substrate": "La2SiO5", "film": "SnSe2", "fit": 1}, "method": "One abrupt interface between two stoichiometric slabs in vacuum, at 0 K, with the film strained to the substrate. Indices are on the axes of each space group's standard setting. Each crystal was relaxed beforehand in r²SCAN+rVV10 in VASP. The learned potential PET-MAD ranked its faces and endings, and with D3 chose the arrangement, and but for magnetic metals and some other magnets set the film's thinning and inner displacements and each slab's far face, which DFT holds as they are. r²SCAN+rVV10 in our DFT code (PAW, 480 eV, dipole correction) relaxed up to 6 Å on each side of the interface, and the same atoms of each slab alone, for up to three pairs of endings. The values are those of the pair with the highest work of separation less the cost of its two cuts, which is the potential's less what the bare slabs gain in DFT. Band edges are those of the unstrained bulk crystals in HSE06, plus any spin–orbit shift from r²SCAN in VASP, lined up by the atoms' potentials in each slab's middle, and followed to the interface along any field there.", "check_against_measurements": {"summary": "The valence offsets were compared with published measurements on 103 pairs, whatever face was measured, and the conduction offsets on 40, many of them derived from measured gaps. They were 0.91 and 0.93 eV off (root mean square). Half of the valence offsets were within 0.38 eV, but 19 missed by over 1 eV, and the worst by 3.9 eV. Sorted afterwards, those with a face that is said to be made neutral by a partly filled plane, or with a warning of a field, did no better than predicting no change, and those with a gap of over 6 eV were about 1.2 eV off. The work and the dipole are unchecked. About a fifth of the library was added after this comparison: most of its magnets, ordered alloys and semimetals, every crystal of over 24 atoms, and those with Pr, Nd or a noble gas.", "properties": {"valence offset": {"bar": "missed, with a mean error in a change of 0.92 eV, against a bar of 0.35 and 1.76 for predicting no change", "least_change_taken_as_resolved": "0.95 eV"}, "conduction offset": {"bar": "missed, with a mean error in a change of 0.70 eV, against a bar of 0.35 and 1.42 for predicting no change", "least_change_taken_as_resolved": "0.95 eV"}}}, "warnings": ["Only those faces of La₂SiO₅ that have small cells were tried, so it may have one of lower energy.", "Nothing tests how far the two crystals would react in time, or whether this interface could be grown. Other faces, endings or oxygen contents can give very different values."], "substrate": {"formula": "La2SiO5", "space_group": "P2_1/c", "lattice_lengths_A": [9.279, 7.502, 7.012], "face": "(010)", "cells_in_the_ending": 1, "outer_planes_before_relaxing": "O, La₂O₂ at 0.8 Å, SiO at 1.3 Å, O at 1.6 Å", "on_the_relaxed_bare_face": "each element's outermost atom lies at a depth of 0.0 Å for O, 0.9 Å for La and 1.2 Å for Si", "hse06_gap_eV": 6.24, "r2scan_rvv10_gap_without_spin_orbit_coupling_eV": 5.07, "spin_orbit_coupling_included": true, "bare_ionisation_energy_eV": 6.88, "bare_electron_affinity_eV": 0.64}, "film": {"formula": "SnSe2", "space_group": "P-3m1", "lattice_lengths_A": [3.835, 3.835, 6.22], "face": "(0001)", "cells_in_the_ending": 1, "outer_planes_before_relaxing": "Se, Sn at 1.6 Å", "on_the_relaxed_bare_face": "each element's outermost atom lies at a depth of 0.0 Å for Se and 1.6 Å for Sn", "note": "The lattice lengths are the unstrained crystal's, and the bare levels the strained film's.", "hse06_gap_eV": 1.27, "r2scan_rvv10_gap_without_spin_orbit_coupling_eV": 0.89, "spin_orbit_coupling_included": true, "bare_ionisation_energy_eV": 6.38, "bare_electron_affinity_eV": 5.11}, "fit": "10 cells of SnSe₂(0001) on 2 of La₂SiO₅(010), with [5-4-10] along [101], in 123.3 Å² and 280 atoms; the film is strained by +1.8% and −4.8% in the plane and +2.2% along its normal", "values": {"valence_offset_eV": 0.57, "conduction_offset_eV": -4.4, "work_of_separation_J_per_m2": 0.36, "shortest_distance_across_A": 2.77, "interface_dipole_eV": 0.07, "alignment": "straddling (type I), with the lower conduction edge in SnSe₂ and the higher valence edge in SnSe₂"}, "standard_errors": {}, "definitions": {"valence_offset_eV": "The film's valence edge less the substrate's.", "conduction_offset_eV": "The film's conduction edge less the substrate's.", "work_of_separation_J_per_m2": "The energy to part the interface into two relaxed slabs, with the film still strained.", "shortest_distance_across_A": "The shortest distance between an atom of the substrate and one of the film.", "interface_dipole_eV": "How far joining raises the film's levels against the substrate's, from where a common vacuum level puts them."}, "search": ["the learned potential PET-MAD, with D3's dispersion, relaxed 32 placings, and has a work of separation of 0.51 J/m² for this one", "La₂SiO₅ ends, before relaxing and in one cell of its face, in O, La₂O₂ at 0.8 Å, SiO at 1.3 Å, O at 1.6 Å", "SnSe₂ ends, before relaxing and in one cell of its face, in Se, Sn at 1.6 Å"], "other_endings": [], "bonding": "shortest distance across 2.77 Å (Se–O, the film's atom first); contacts within 1.17 times their covalent radii and 0.7 Å of both atoms' shortest: Se–La 4.9 per nm² at 3.21–3.74 Å", "structure": {"cell_A": [[4.05, 8.794, 0.0], [-9.974, 8.794, 0.0], [0.0, 0.0, 56.0]], "symbols": "O La O O La Si O O O O Si La O O La O O La O O La Si O O O O Si La O O La O O La O O La Si O O O O Si La O O La O O La O O La Si O O O O Si La O O La O O La O O La Si O O O O Si La O O La O O La O O La Si O O O O Si La O O La O O La O O La Si O O O O Si La O O La O O La O O La Si O O O O Si La O O La O O La O O La Si O O O O Si La O O La O O La O O La Si O O O O Si La O O La O Se Sn Se Se Sn Se Se Sn Se Se Sn Se Se Sn Se Se Sn Se Se Sn Se Se Sn Se Se Sn Se Se Sn Se Se Sn Se Se Sn Se Se Sn Se Se Sn Se Se Sn Se Se Sn Se Se Sn Se Se Sn Se Se Sn Se Se Sn Se Se Sn Se Se Sn Se Se Sn Se Se Sn Se Se Sn Se Se Sn Se Se Sn Se Se Sn Se Se Sn Se Se Sn Se Se Sn Se Se Sn Se Se Sn Se Se Sn Se Se Sn Se Se Sn Se Se Sn Se Se Sn Se Se Sn Se Se Sn Se", "substrate_atoms": 160, "positions_from_the_learned_potential_A": [[-0.28, 3.74, 6.64], [0.92, 5.48, 7.69], [-3.14, 9.87, 7.43], [1.03, 7.81, 7.44], [-1.1, 8.63, 7.49], [-0.38, 2.65, 7.8], [-1.25, 6.3, 7.87], [-6.71, 14.22, 8.23], [0.81, 3.13, 8.85], [-4.68, 11.42, 8.8], [-5.42, 14.9, 8.94], [-4.81, 8.94, 9.12], [-7.18, 9.73, 9.24], [-2.66, 7.7, 9.36], [-6.88, 12.19, 9.64], [-5.07, 14.01, 10.24], [1.33, 5.25, 10.28], [-0.47, 3.4, 11.0], [0.95, 7.77, 11.14], [-3.63, 9.79, 11.16], [-8.4, 8.87, 11.19], [1.12, 6.2, 11.56], [-8.26, 11.36, 11.61], [-5.78, 11.99, 11.88], [-0.13, 5.59, 12.42], [2.35, 6.22, 12.67], [-7.06, 11.42, 12.72], [2.44, 8.69, 13.07], [-2.3, 7.8, 13.09], [-6.86, 9.84, 13.13], [-5.43, 14.17, 13.29], [-7.3, 12.38, 13.99], [-0.83, 3.58, 14.03], [1.04, 5.37, 14.73], [-3.36, 9.84, 14.89], [1.2, 7.8, 14.94], [-1.06, 8.69, 14.95], [-0.59, 2.63, 15.3], [-1.16, 6.22, 15.36], [-6.6, 14.38, 15.61], [0.67, 3.2, 16.17], [-4.77, 11.37, 16.42], [-5.33, 14.96, 16.47], [-4.86, 8.9, 16.82], [-7.13, 9.79, 16.84], [-2.57, 7.74, 16.88], [-6.96, 12.22, 17.04], [-5.09, 14.01, 17.74], [1.37, 5.21, 17.78], [-0.5, 3.42, 18.48], [0.94, 7.74, 18.65], [-3.62, 9.79, 18.69], [-8.37, 8.9, 18.7], [1.13, 6.17, 19.05], [-8.27, 11.37, 19.11], [-5.79, 12.0, 19.36], [-0.15, 5.6, 19.88], [2.34, 6.22, 20.15], [-7.05, 11.38, 20.22], [2.48, 8.72, 20.64], [-2.29, 7.79, 20.59], [-6.85, 9.81, 20.61], [-5.45, 14.17, 20.8], [-7.27, 12.33, 21.49], [-0.8, 3.6, 21.49], [0.98, 5.39, 22.15], [-3.23, 9.91, 22.41], [1.27, 7.84, 22.52], [-1.09, 8.66, 22.64], [-0.49, 2.72, 22.81], [-1.23, 6.16, 22.95], [-6.72, 14.38, 22.97], [0.79, 3.41, 23.56], [-4.72, 11.31, 23.88], [-5.49, 14.96, 23.93], [-4.83, 8.98, 24.37], [-6.99, 9.82, 24.24], [-2.78, 7.73, 24.26], [-6.86, 12.13, 24.32], [-5.41, 13.89, 25.09], [-3.24, 12.53, 6.64], [-6.09, 5.48, 7.69], [-0.18, 1.08, 7.43], [-5.99, 7.81, 7.44], [-8.11, 8.63, 7.49], [-3.34, 11.44, 7.8], [-4.21, 15.09, 7.87], [-3.75, 5.42, 8.23], [-2.16, 11.93, 8.85], [-1.72, 2.62, 8.8], [-2.46, 6.11, 8.94], [2.2, 8.94, 9.12], [-0.17, 9.73, 9.24], [-5.62, 16.5, 9.36], [0.13, 12.19, 9.64], [-2.1, 5.21, 10.24], [-5.68, 5.25, 10.28], [-3.44, 12.19, 11.0], [-6.06, 7.77, 11.14], [-0.67, 1.0, 11.16], [-1.39, 8.87, 11.19], [-5.89, 6.2, 11.56], [-1.24, 11.36, 11.61], [-2.82, 3.19, 11.88], [-3.09, 14.38, 12.42], [-4.66, 6.22, 12.67], [-0.05, 11.42, 12.72], [-4.57, 8.69, 13.07], [-5.26, 16.59, 13.09], [0.15, 9.84, 13.13], [-2.47, 5.37, 13.29], [-0.29, 12.38, 13.99], [-3.79, 12.38, 14.03], [-5.97, 5.37, 14.73], [-0.39, 1.05, 14.89], [-5.81, 7.8, 14.94], [-8.07, 8.69, 14.95], [-3.55, 11.42, 15.3], [-4.12, 15.01, 15.36], [-3.64, 5.59, 15.61], [-2.29, 12.0, 16.17], [-1.8, 2.58, 16.42], [-2.37, 6.17, 16.47], [2.15, 8.9, 16.82], [-0.12, 9.79, 16.84], [-5.53, 16.54, 16.88], [0.05, 12.22, 17.04], [-2.13, 5.21, 17.74], [-5.64, 5.21, 17.78], [-3.46, 12.22, 18.48], [-6.07, 7.74, 18.65], [-0.66, 0.99, 18.69], [-1.36, 8.9, 18.7], [-5.88, 6.17, 19.05], [-1.26, 11.37, 19.11], [-2.83, 3.2, 19.36], [-3.11, 14.39, 19.88], [-4.67, 6.22, 20.15], [-0.03, 11.38, 20.22], [-4.53, 8.72, 20.66], [-5.27, 16.59, 20.57], [0.15, 9.81, 20.61], [-2.48, 5.38, 20.79], [-0.26, 12.33, 21.49], [-3.81, 12.38, 21.51], [-6.05, 5.4, 22.14], [-0.26, 1.14, 22.39], [-5.74, 7.85, 22.54], [-8.1, 8.69, 22.61], [-3.48, 11.49, 22.83], [-4.19, 15.0, 22.88], [-3.76, 5.64, 22.9], [-2.21, 12.21, 23.56], [-1.75, 2.56, 23.83], [-2.58, 6.16, 23.94], [2.21, 9.02, 24.32], [0.04, 9.81, 24.26], [-5.74, 16.53, 24.24], [0.11, 12.12, 24.19], [-2.67, 5.1, 25.12], [-5.62, 11.99, 49.36], [-3.96, 10.53, 47.77], [-3.48, 12.59, 46.18], [-5.61, 12.09, 43.11], [-3.95, 10.63, 41.52], [-3.47, 12.68, 39.92], [-5.61, 12.09, 36.76], [-3.95, 10.63, 35.16], [-3.47, 12.68, 33.56], [-5.53, 12.23, 30.49], [-3.85, 10.76, 28.93], [-3.36, 12.8, 27.29], [-6.81, 15.5, 49.36], [-5.14, 14.05, 47.77], [-4.67, 16.11, 46.18], [-6.79, 15.6, 43.11], [-5.13, 14.15, 41.52], [-4.65, 16.2, 39.92], [-6.79, 15.6, 36.76], [-5.13, 14.15, 35.16], [-4.65, 16.2, 33.56], [-6.74, 15.69, 30.48], [-5.04, 14.26, 28.85], [-4.58, 16.34, 27.3], [-8.24, 9.35, 49.36], [-6.58, 7.89, 47.77], [-6.1, 9.95, 46.18], [-8.22, 9.45, 43.11], [-6.56, 7.99, 41.52], [-6.08, 10.05, 39.92], [-8.22, 9.45, 36.76], [-6.56, 7.99, 35.16], [-6.08, 10.05, 33.56], [-8.14, 9.55, 30.5], [-6.5, 8.1, 28.88], [-5.98, 10.23, 27.33], [-0.64, 7.59, 49.36], [1.03, 6.13, 47.77], [1.5, 8.19, 46.18], [-0.62, 7.69, 43.11], [1.04, 6.23, 41.52], [1.52, 8.29, 39.92], [-0.62, 7.69, 36.76], [1.04, 6.23, 35.16], [1.52, 8.29, 33.56], [-0.62, 7.82, 30.53], [1.04, 6.32, 29.03], [1.57, 8.39, 27.39], [1.98, 10.23, 49.36], [3.64, 8.77, 47.77], [0.07, 2.04, 46.18], [2.0, 10.33, 43.11], [3.66, 8.87, 41.52], [0.09, 2.13, 39.92], [2.0, 10.33, 36.76], [3.66, 8.87, 35.16], [0.09, 2.13, 33.56], [2.06, 10.44, 30.49], [3.75, 8.98, 28.92], [0.15, 2.24, 27.3], [0.55, 4.07, 49.36], [-7.76, 11.41, 47.77], [-7.29, 13.47, 46.18], [0.56, 4.17, 43.11], [-7.75, 11.51, 41.52], [-7.27, 13.56, 39.92], [0.56, 4.17, 36.76], [-7.75, 11.51, 35.16], [-7.27, 13.56, 33.56], [0.58, 4.24, 30.6], [-7.71, 11.66, 29.01], [-7.27, 13.67, 27.37], [-1.82, 11.11, 49.36], [-0.16, 9.65, 47.77], [0.32, 11.71, 46.18], [-1.81, 11.21, 43.11], [-0.14, 9.75, 41.52], [0.34, 11.8, 39.92], [-1.81, 11.21, 36.76], [-0.14, 9.75, 35.16], [0.34, 11.8, 33.56], [-1.75, 11.34, 30.54], [-0.11, 9.89, 28.99], [0.39, 11.91, 27.38], [-3.25, 4.95, 49.36], [-1.59, 3.5, 47.77], [-1.11, 5.56, 46.18], [-3.24, 5.05, 43.11], [-1.58, 3.59, 41.52], [-1.1, 5.65, 39.92], [-3.24, 5.05, 36.76], [-1.58, 3.59, 35.16], [-1.1, 5.65, 33.56], [-3.2, 5.19, 30.43], [-1.48, 3.72, 28.92], [-0.95, 5.77, 27.33], [-3.01, 14.62, 49.36], [-1.34, 13.17, 47.77], [-4.92, 6.44, 46.18], [-2.99, 14.73, 43.11], [-1.33, 13.27, 41.52], [-4.9, 6.53, 39.92], [-2.99, 14.73, 36.76], [-1.33, 13.27, 35.16], [-4.9, 6.53, 33.56], [-2.95, 14.85, 30.49], [-1.32, 13.4, 28.92], [-4.86, 6.67, 27.24], [-4.44, 8.47, 49.36], [-2.77, 7.01, 47.77], [-2.3, 9.07, 46.18], [-4.42, 8.57, 43.11], [-2.76, 7.11, 41.52], [-2.28, 9.17, 39.92], [-4.42, 8.57, 36.76], [-2.76, 7.11, 35.16], [-2.28, 9.17, 33.56], [-4.37, 8.66, 30.45], [-2.7, 7.24, 28.83], [-2.21, 9.33, 27.29]], "relaxed_positions_A": [[-0.28, 3.74, 6.64], [0.92, 5.48, 7.69], [-3.14, 9.87, 7.43], [1.03, 7.81, 7.44], [-1.1, 8.63, 7.49], [-0.38, 2.65, 7.8], [-1.25, 6.3, 7.87], [-6.71, 14.22, 8.23], [0.81, 3.13, 8.85], [-4.68, 11.42, 8.8], [-5.42, 14.9, 8.94], [-4.81, 8.94, 9.12], [-7.18, 9.73, 9.24], [-2.66, 7.7, 9.36], [-6.88, 12.19, 9.64], [-5.07, 14.01, 10.24], [1.33, 5.25, 10.28], [-0.47, 3.4, 11.0], [0.95, 7.77, 11.14], [-3.63, 9.79, 11.16], [-8.4, 8.87, 11.19], [1.12, 6.2, 11.56], [-8.26, 11.36, 11.61], [-5.78, 11.99, 11.88], [-0.13, 5.59, 12.42], [2.35, 6.22, 12.67], [-7.06, 11.42, 12.72], [2.44, 8.69, 13.07], [-2.3, 7.8, 13.09], [-6.86, 9.84, 13.13], [-5.43, 14.17, 13.29], [-7.3, 12.38, 13.99], [-0.83, 3.58, 14.03], [1.04, 5.37, 14.73], [-3.36, 9.84, 14.89], [1.2, 7.8, 14.94], [-1.06, 8.69, 14.95], [-0.59, 2.63, 15.3], [-1.16, 6.22, 15.36], [-6.6, 14.38, 15.61], [0.67, 3.2, 16.17], [-4.77, 11.37, 16.42], [-5.33, 14.96, 16.47], [-4.86, 8.9, 16.82], [-7.13, 9.79, 16.84], [-2.57, 7.74, 16.88], [-6.96, 12.22, 17.04], [-5.09, 14.01, 17.74], [1.37, 5.21, 17.78], [-0.5, 3.42, 18.48], [0.94, 7.74, 18.65], [-3.62, 9.79, 18.69], [-8.37, 8.9, 18.7], [1.13, 6.17, 19.05], [-8.27, 11.37, 19.11], [-5.79, 12.0, 19.36], [-0.15, 5.6, 19.9], [2.33, 6.22, 20.17], [-7.05, 11.39, 20.22], [2.46, 8.72, 20.59], [-2.31, 7.8, 20.61], [-6.86, 9.82, 20.64], [-5.46, 14.17, 20.79], [-7.25, 12.34, 21.51], [-0.83, 3.61, 21.52], [0.96, 5.39, 22.14], [-3.26, 9.9, 22.42], [1.24, 7.82, 22.52], [-1.11, 8.64, 22.64], [-0.49, 2.71, 22.83], [-1.24, 6.16, 23.0], [-6.73, 14.4, 23.01], [0.78, 3.4, 23.57], [-4.69, 11.3, 23.92], [-5.5, 14.96, 23.97], [-4.84, 8.96, 24.31], [-6.99, 9.83, 24.24], [-2.78, 7.73, 24.35], [-6.86, 12.11, 24.2], [-5.44, 13.91, 25.17], [-3.24, 12.53, 6.64], [-6.09, 5.48, 7.69], [-0.18, 1.08, 7.43], [-5.99, 7.81, 7.44], [-8.11, 8.63, 7.49], [-3.34, 11.44, 7.8], [-4.21, 15.09, 7.87], [-3.75, 5.42, 8.23], [-2.16, 11.93, 8.85], [-1.72, 2.62, 8.8], [-2.46, 6.11, 8.94], [2.2, 8.94, 9.12], [-0.17, 9.73, 9.24], [-5.62, 16.5, 9.36], [0.13, 12.19, 9.64], [-2.1, 5.21, 10.24], [-5.68, 5.25, 10.28], [-3.44, 12.19, 11.0], [-6.06, 7.77, 11.14], [-0.67, 1.0, 11.16], [-1.39, 8.87, 11.19], [-5.89, 6.2, 11.56], [-1.24, 11.36, 11.61], [-2.82, 3.19, 11.88], [-3.09, 14.38, 12.42], [-4.66, 6.22, 12.67], [-0.05, 11.42, 12.72], [-4.57, 8.69, 13.07], [-5.26, 16.59, 13.09], [0.15, 9.84, 13.13], [-2.47, 5.37, 13.29], [-0.29, 12.38, 13.99], [-3.79, 12.38, 14.03], [-5.97, 5.37, 14.73], [-0.39, 1.05, 14.89], [-5.81, 7.8, 14.94], [-8.07, 8.69, 14.95], [-3.55, 11.42, 15.3], [-4.12, 15.01, 15.36], [-3.64, 5.59, 15.61], [-2.29, 12.0, 16.17], [-1.8, 2.58, 16.42], [-2.37, 6.17, 16.47], [2.15, 8.9, 16.82], [-0.12, 9.79, 16.84], [-5.53, 16.54, 16.88], [0.05, 12.22, 17.04], [-2.13, 5.21, 17.74], [-5.64, 5.21, 17.78], [-3.46, 12.22, 18.48], [-6.07, 7.74, 18.65], [-0.66, 0.99, 18.69], [-1.36, 8.9, 18.7], [-5.88, 6.17, 19.05], [-1.26, 11.37, 19.11], [-2.83, 3.2, 19.36], [-3.11, 14.39, 19.9], [-4.68, 6.22, 20.17], [-0.04, 11.39, 20.22], [-4.55, 8.72, 20.61], [-5.28, 16.59, 20.59], [0.14, 9.82, 20.65], [-2.49, 5.39, 20.78], [-0.24, 12.34, 21.5], [-3.82, 12.38, 21.54], [-6.06, 5.39, 22.13], [-0.28, 1.12, 22.39], [-5.77, 7.83, 22.54], [-8.12, 8.66, 22.6], [-3.48, 11.48, 22.85], [-4.2, 14.99, 22.93], [-3.77, 5.64, 22.96], [-2.2, 12.19, 23.58], [-1.72, 2.53, 23.88], [-2.58, 6.17, 23.98], [2.2, 8.99, 24.26], [0.04, 9.81, 24.26], [-5.73, 16.53, 24.31], [0.14, 12.1, 24.1], [-2.67, 5.11, 25.19], [-5.59, 12.04, 49.37], [-3.92, 10.58, 47.78], [-3.45, 12.65, 46.19], [-5.57, 12.14, 43.13], [-3.91, 10.68, 41.53], [-3.43, 12.74, 39.93], [-5.57, 12.14, 36.77], [-3.91, 10.68, 35.17], [-3.43, 12.74, 33.57], [-5.51, 12.23, 30.46], [-3.85, 10.75, 28.88], [-3.37, 12.79, 27.21], [-6.77, 15.56, 49.37], [-5.11, 14.1, 47.78], [-4.63, 16.16, 46.19], [-6.75, 15.66, 43.13], [-5.09, 14.2, 41.53], [-4.61, 16.26, 39.93], [-6.75, 15.66, 36.77], [-5.09, 14.2, 35.17], [-4.61, 16.26, 33.57], [-6.72, 15.67, 30.43], [-5.04, 14.25, 28.76], [-4.56, 16.36, 27.24], [-8.2, 9.4, 49.37], [-6.54, 7.95, 47.78], [-6.06, 10.01, 46.19], [-8.19, 9.5, 43.13], [-6.52, 8.04, 41.53], [-6.05, 10.1, 39.93], [-8.19, 9.5, 36.77], [-6.52, 8.04, 35.17], [-6.05, 10.1, 33.57], [-8.13, 9.54, 30.49], [-6.49, 8.09, 28.84], [-5.98, 10.22, 27.31], [-0.6, 7.64, 49.37], [1.07, 6.19, 47.78], [1.54, 8.25, 46.19], [-0.58, 7.74, 43.13], [1.08, 6.28, 41.53], [1.56, 8.34, 39.93], [-0.58, 7.74, 36.77], [1.08, 6.28, 35.17], [1.56, 8.34, 33.57], [-0.62, 7.8, 30.48], [1.06, 6.3, 28.96], [1.59, 8.4, 27.36], [2.02, 10.28, 49.37], [3.68, 8.83, 47.78], [0.11, 2.09, 46.19], [2.03, 10.38, 43.13], [3.7, 8.92, 41.53], [0.13, 2.19, 39.93], [2.03, 10.38, 36.77], [3.7, 8.92, 35.17], [0.13, 2.19, 33.57], [2.07, 10.43, 30.46], [3.76, 8.97, 28.89], [0.18, 2.24, 27.29], [0.59, 4.13, 49.37], [-7.72, 11.46, 47.78], [-7.25, 13.52, 46.19], [0.6, 4.23, 43.13], [-7.71, 11.56, 41.53], [-7.23, 13.62, 39.93], [0.6, 4.23, 36.77], [-7.71, 11.56, 35.17], [-7.23, 13.62, 33.57], [0.56, 4.24, 30.57], [-7.7, 11.66, 28.98], [-7.26, 13.65, 27.31], [-1.78, 11.16, 49.37], [-0.12, 9.71, 47.78], [0.36, 11.77, 46.19], [-1.77, 11.26, 43.13], [-0.11, 9.8, 41.53], [0.37, 11.86, 39.93], [-1.77, 11.26, 36.77], [-0.11, 9.8, 35.17], [0.37, 11.86, 33.57], [-1.75, 11.32, 30.5], [-0.1, 9.87, 28.93], [0.4, 11.9, 27.33], [-3.22, 5.01, 49.37], [-1.55, 3.55, 47.78], [-1.08, 5.61, 46.19], [-3.2, 5.11, 43.13], [-1.54, 3.65, 41.53], [-1.06, 5.7, 39.93], [-3.2, 5.11, 36.77], [-1.54, 3.65, 35.17], [-1.06, 5.7, 33.57], [-3.19, 5.18, 30.38], [-1.48, 3.71, 28.86], [-0.94, 5.77, 27.25], [-2.97, 14.68, 49.37], [-1.3, 13.22, 47.78], [-4.88, 6.49, 46.19], [-2.95, 14.78, 43.13], [-1.29, 13.32, 41.53], [-4.86, 6.58, 39.93], [-2.95, 14.78, 36.77], [-1.29, 13.32, 35.17], [-4.86, 6.58, 33.57], [-2.95, 14.82, 30.44], [-1.31, 13.38, 28.86], [-4.86, 6.67, 27.2], [-4.4, 8.52, 49.37], [-2.74, 7.07, 47.78], [-2.26, 9.13, 46.19], [-4.38, 8.62, 43.13], [-2.72, 7.16, 41.53], [-2.24, 9.22, 39.93], [-4.38, 8.62, 36.77], [-2.72, 7.16, 35.17], [-2.24, 9.22, 33.57], [-4.35, 8.64, 30.42], [-2.69, 7.23, 28.76], [-2.19, 9.33, 27.25]], "largest_force_eV_per_A": 0.067}, "run_times": ["structure search with the learned potential PET-MAD and D3 (280 atoms): 617 s on 16 vCPUs (Intel Xeon).", "r²SCAN+rVV10 potentials and edges of a bulk crystal in our DFT code, 2 runs (3 to 32 atoms): 5 to 19 s each on 16 vCPUs (Intel Xeon).", "HSE06 band edges of a bulk crystal in our DFT code (32 atoms): 12 s on 60 vCPUs (AMD EPYC).", "HSE06 band edges of a bulk crystal in our DFT code (3 atoms): 6 s on 16 vCPUs (AMD EPYC).", "r²SCAN+rVV10 relaxation of a slab in our DFT code, 3 runs (120 to 280 atoms): 302 to 2,730 s each on 16 vCPUs (Intel Xeon).", "r²SCAN+rVV10 single point of a slab in our DFT code, 3 runs (120 to 280 atoms): 126 to 493 s each on 16 vCPUs (AMD EPYC)."]}